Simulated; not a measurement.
{"formula": "LaGaSb2", "space_group": "P6/mmm", "property": "Bader charges", "method": {"name": "r²SCAN+rVV10, with Bader's analysis of the density", "program": "our DFT code", "known_error": "In our tests on over 100 crystals, our DFT code's and VASP's mean charges of an element differed by 0.01 e in the median, and by about 0.3 e at most, in perchlorates, where our DFT code's match a calculation with all the electrons."}, "notes": ["Sites are numbered by element in the order of the structure's list, and are given only where an element's atoms differ by 0.05 e or more.", "A Bader charge is not an oxidation state: in a salt it's usually smaller, and in an alloy it also counts how the atoms share the space.", "Our own script averages the atoms' charges, and gives any maximum of the density on a bond between two like atoms of a non-metal or metalloid to those atoms.", "Electrons between the atoms, as in an electride, count as an atom's unless the density has a maximum there.", "The values leave out spin–orbit coupling."], "values": {"mean_charges_e": {"La": 1.51, "Ga": -0.01, "Sb": -0.75}, "charges_of_unlike_sites_e": {"Sb1": -0.22, "Sb2": -1.45, "Sb3": -0.48, "Sb4": -0.75}, "mean_basin_volumes_Å3": {"La": 22.9, "Ga": 19.3, "Sb": 33.5}}, "structure": {"cell": {"a": 13.395, "c": 4.217}, "sites": [["La", "6l", 0.2263, 0.4526, 0], ["Ga", "6j", 0.1839, 0, 0], ["Sb", "1b", 0, 0, 0.5], ["Sb", "2d", "1/3", "2/3", 0.5], ["Sb", "3f", 0.5, 0, 0], ["Sb", "6k", 0.329, 0, 0.5]], "relaxed_in": "r²SCAN+rVV10", "starting_structure": "a guess, made by putting other elements into another crystal's structure, and relaxing or resizing it with learned potentials"}, "ground_state": {"method": "r²SCAN+rVV10", "program": "our DFT code", "energy_above_hull_meV_per_atom": 37, "magnetic_order": "none"}, "run_times": {"this_property": ["Our DFT code, r²SCAN+rVV10 single point with Bader charges (24 atoms, 192 k-points): 35 s on 16 vCPUs (Intel Xeon)."]}}